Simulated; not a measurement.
{"series": "Core-level shifts of Mg in β-Ga₂O₃", "what_changes": "its site, its partner and the charge", "about": "These values are gathered from the members' own records, and the series may have further members that aren't given here. A pair of members is compared in the methods that have both. The methods disagree on it if two put it in opposite orders, each by more than any stated margin, and it's otherwise too close to tell if one is within that margin. Signs are counted likewise. A percentage is null where the mean size is within the margin. Agreement between methods doesn't show that they're right.", "quantities": [{"quantity": "its Mg 2p shift, against the line of Mg_Ga(-1) in the same crystal, in eV", "methods_and_checks": ["Each is a ΔSCF shift in VASP, with a whole core hole, on r²SCAN's structure in a cell of 170 sites, and is positive for a higher binding energy. A small v is a vacancy. This method missed its lab check: r²SCAN's shifts of hosts' atoms were a mean 56% off those measured for the same bonds at surfaces, at interfaces and in films, mostly too large at charged defects and too small at neutral ones, and its shifts of guests were 89% off. That of Si–H in silicon had the wrong sign, and no metal's line was checked. In our test on one pair of gas molecules, the frozen core of this PAW file for Mg made the Mg 2p shift 13% larger than all-electron ΔSCF's in PySCF."], "members": [{"member": "Al_Ga–Mg_Ga(-1)", "note": "The Mg has 6 O at 1.98 to 2.15 Å. The site of Ga that holds Mg is of kind 2 of 2, which has 6 O at 1.94 to 2.08 Å in the perfect crystal. The site of Ga that holds Al is of kind 2 of 2, which has 6 O at 1.94 to 2.08 Å in the perfect crystal.", "r²SCAN": 0.05, "HSE06": 0.05, "PBEsol": 0.05}, {"member": "Cl_O–Mg_Ga(0)", "note": "The Mg has 5 O at 1.96 to 2.14 Å and 1 Cl at 2.40 Å. The site of Ga that holds Mg is of kind 2 of 2, which has 6 O at 1.94 to 2.07 Å in the perfect crystal. The site of O that holds Cl is of kind 3 of 3, which has 3 Ga at 1.84 to 1.94 Å in the perfect crystal.", "r²SCAN": 0.66, "HSE06": 0.67, "PBEsol": 0.63}, {"member": "F_O–Mg_Ga(0)", "note": "The Mg has 5 O at 1.97 to 2.11 Å and 1 F at 2.11 Å. The site of O that holds F is of kind 3 of 3, which has 3 Ga at 1.84 to 1.94 Å in the perfect crystal. The site of Ga that holds Mg is of kind 2 of 2, which has 6 O at 1.94 to 2.07 Å in the perfect crystal.", "r²SCAN": 0.78, "HSE06": 0.81, "PBEsol": 0.76}, {"member": "Ge_Ga–Mg_Ga(0)", "note": "The Mg has 6 O at 1.98 to 2.12 Å. The site of Ga that holds Ge is of kind 1 of 2, which has 4 O at 1.84 to 1.87 Å in the perfect crystal. The site of Ga that holds Mg is of kind 2 of 2, which has 6 O at 1.94 to 2.07 Å in the perfect crystal.", "r²SCAN": 0.44, "HSE06": 0.45, "PBEsol": 0.43}, {"member": "Hf_Ga–Mg_Ga(0)", "note": "The Mg has 6 O at 1.99 to 2.19 Å. The site of Ga that holds Hf is of kind 2 of 2, which has 6 O at 1.94 to 2.07 Å in the perfect crystal. The site of Ga that holds Mg is of kind 2 of 2, which has 6 O at 1.94 to 2.07 Å in the perfect crystal.", "r²SCAN": 0.54, "HSE06": 0.55, "PBEsol": 0.53}, {"member": "In_Ga–Mg_Ga(-1)", "note": "The Mg has 6 O at 1.98 to 2.15 Å. The site of Ga that holds In is of kind 2 of 2, which has 6 O at 1.94 to 2.07 Å in the perfect crystal. The site of Ga that holds Mg is of kind 2 of 2, which has 6 O at 1.94 to 2.07 Å in the perfect crystal.", "r²SCAN": 0.01, "HSE06": 0.01, "PBEsol": 0.01}, {"member": "Mg_Ga–Ga_i(+2)", "note": "The Mg has 6 O at 1.85 to 2.46 Å and 1 Ga at 2.55 Å. The empty site of Ga is of kind 1 of 2, which has 4 O at 1.84 to 1.87 Å in the perfect crystal. The site of Ga that holds Mg is of kind 2 of 2, which has 6 O at 1.94 to 2.07 Å in the perfect crystal.", "r²SCAN": 1.9, "HSE06": 1.94, "PBEsol": 1.82}, {"member": "Mg_Ga–Ga_i(0)", "note": "The Mg has 6 O at 1.90 to 2.24 Å and 1 Ga at 2.56 Å. The site of Ga that holds Mg is of kind 2 of 2, which has 6 O at 1.94 to 2.08 Å in the perfect crystal.", "r²SCAN": 1.1, "HSE06": 1.11, "PBEsol": 1.05}, {"member": "Mg_Ga–H_i(0)", "note": "The Mg has 6 O at 1.97 to 2.19 Å. The site of Ga that holds Mg is of kind 2 of 2, which has 6 O at 1.94 to 2.07 Å in the perfect crystal.", "r²SCAN": 0.74, "HSE06": 0.76, "PBEsol": 0.71}, {"member": "Mg_Ga–N_O(0)", "note": "The Mg has 5 O at 2.00 to 2.13 Å and 1 N at 2.12 Å. The site of O that holds N is of kind 2 of 3, which has 3 Ga at 1.84 to 1.94 Å in the perfect crystal. The site of Ga that holds Mg is of kind 2 of 2, which has 6 O at 1.94 to 2.07 Å in the perfect crystal.", "r²SCAN": 0.24, "HSE06": 0.24, "PBEsol": 0.22}, {"member": "Mg_Ga–S_O(+1)", "note": "The Mg has 5 O at 1.97 to 2.11 Å and 1 S at 2.68 Å. The site of Ga that holds Mg is of kind 2 of 2, which has 6 O at 1.94 to 2.07 Å in the perfect crystal. The site of O that holds S is of kind 3 of 3, which has 3 Ga at 1.84 to 1.94 Å in the perfect crystal.", "r²SCAN": 1.02, "HSE06": 1.04, "PBEsol": 0.97}, {"member": "Mg_Ga–S_O(+3)", "note": "The Mg has 5 O at 1.93 to 2.20 Å and 1 S at 2.50 Å. The empty site of O is of kind 3 of 3, which has 3 Ga at 1.84 to 1.94 Å in the perfect crystal. The site of Ga that holds Mg is of kind 2 of 2, which has 6 O at 1.94 to 2.07 Å in the perfect crystal.", "r²SCAN": 2.09, "HSE06": 2.15, "PBEsol": 2.02}, {"member": "Mg_Ga–Si_Ga(0)", "note": "The Mg has 6 O at 2.00 to 2.12 Å. The site of Ga that holds Mg is of kind 2 of 2, which has 6 O at 1.94 to 2.07 Å in the perfect crystal. The site of Ga that holds Si is of kind 1 of 2, which has 4 O at 1.84 to 1.87 Å in the perfect crystal.", "r²SCAN": 0.54, "HSE06": 0.55, "PBEsol": 0.52}, {"member": "Mg_Ga–Sn_Ga(0)", "note": "The Mg has 6 O at 1.99 to 2.17 Å. The site of Ga that holds Mg is of kind 2 of 2, which has 6 O at 1.94 to 2.07 Å in the perfect crystal. The site of Ga that holds Sn is of kind 2 of 2, which has 6 O at 1.94 to 2.07 Å in the perfect crystal.", "r²SCAN": 0.45, "HSE06": 0.46, "PBEsol": 0.43}, {"member": "Mg_Ga–v_O(+1)", "note": "The Mg has 5 O at 1.91 to 2.11 Å. The empty site of O is of kind 1 of 3, which has 4 Ga at 1.87 to 2.08 Å in the perfect crystal. The site of Ga that holds Mg is of kind 2 of 2, which has 6 O at 1.94 to 2.08 Å in the perfect crystal.", "r²SCAN": 1.04, "HSE06": 1.07, "PBEsol": 1.03}, {"member": "Mg_Ga–v_O(-1)", "note": "The Mg has 5 O at 1.97 to 2.09 Å. The empty site of O is of kind 2 of 3, which has 3 Ga at 1.84 to 1.94 Å in the perfect crystal. The site of Ga that holds Mg is of kind 2 of 2, which has 6 O at 1.94 to 2.07 Å in the perfect crystal.", "r²SCAN": 0.45, "HSE06": 0.46, "PBEsol": 0.43}], "agreement": {"margin": 0.1, "all methods": {"on_each_member's_sign": {"agree": 14, "disagree": 0, "too_close_to_tell": 2}, "on_each_pair's_order": {"agree": 103, "disagree": 0, "too_close_to_tell": 17}}, "HSE06 against r²SCAN": {"on_each_member's_sign": {"agree": 14, "disagree": 0, "too_close_to_tell": 2}, "on_each_pair's_order": {"agree": 104, "disagree": 0, "too_close_to_tell": 16}, "mean_difference": 0.0169, "mean_absolute_difference_as_percent_of_the_mean_size": 2.2, "mean_absolute_difference_in_changes_between_members_as_percent_of_their_mean_size": 2.7}, "PBEsol against r²SCAN": {"on_each_member's_sign": {"agree": 14, "disagree": 0, "too_close_to_tell": 2}, "on_each_pair's_order": {"agree": 103, "disagree": 0, "too_close_to_tell": 17}, "mean_difference": -0.0275, "mean_absolute_difference_as_percent_of_the_mean_size": 3.7, "mean_absolute_difference_in_changes_between_members_as_percent_of_their_mean_size": 4.1}}}]}